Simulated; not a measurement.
{"material": "P3₂21 SiO₂(10-10) on F-43m BN(110)", "family": "junctions of semiconductors and insulators", "design": {"substrate": "BN F-43m", "film": "SiO2", "fit": 1}, "method": "One abrupt interface between two stoichiometric slabs in vacuum, at 0 K, with the film strained to the substrate. Indices are on the axes of each space group's standard setting. Each crystal was relaxed beforehand in r²SCAN+rVV10 in VASP. The learned potential PET-MAD ranked its faces and endings, and with D3 chose the arrangement, and but for magnetic metals and some other magnets set the film's thinning and inner displacements and each slab's far face, which DFT holds as they are. r²SCAN+rVV10 in our DFT code (PAW, 480 eV, dipole correction) relaxed up to 6 Å on each side of the interface, and the same atoms of each slab alone, for up to three pairs of endings. The values are those of the pair with the highest work of separation less the cost of its two cuts, which is the potential's less what the bare slabs gain in DFT. Band edges are those of the unstrained bulk crystals in HSE06, plus any spin–orbit shift from r²SCAN in VASP, lined up by the atoms' potentials in each slab's middle, and followed to the interface along any field there.", "check_against_measurements": {"summary": "The valence offsets were compared with published measurements on 103 pairs, whatever face was measured, and the conduction offsets on 40, many of them derived from measured gaps. They were 0.91 and 0.93 eV off (root mean square). Half of the valence offsets were within 0.38 eV, but 19 missed by over 1 eV, and the worst by 3.9 eV. Sorted afterwards, those with a face that is said to be made neutral by a partly filled plane, or with a warning of a field, did no better than predicting no change, and those with a gap of over 6 eV were about 1.2 eV off. The work and the dipole are unchecked. About a fifth of the library was added after this comparison: most of its magnets, ordered alloys and semimetals, every crystal of over 24 atoms, and those with Pr, Nd or a noble gas.", "properties": {"valence offset": {"bar": "missed, with a mean error in a change of 0.92 eV, against a bar of 0.35 and 1.76 for predicting no change", "least_change_taken_as_resolved": "0.95 eV"}, "conduction offset": {"bar": "missed, with a mean error in a change of 0.70 eV, against a bar of 0.35 and 1.42 for predicting no change", "least_change_taken_as_resolved": "0.95 eV"}}}, "known_limit": "Our DFT code often warns that a k-mesh, which is shifted off Γ, lacks the crystal's symmetry. For 107 bulk crystals with that warning, the HSE06 gaps were within 0.1 eV of VASP's. Its effect on the slabs is untested.", "warnings": ["Nothing tests how far the two crystals would react in time, or whether this interface could be grown. Other faces, endings or oxygen contents can give very different values."], "caution": "Some of these results are doubtful; see the notes after them.", "substrate": {"formula": "BN", "space_group": "F-43m", "lattice_lengths_A": [3.611, 3.611, 3.611], "face": "(110)", "cells_in_the_ending": 1, "outer_planes_before_relaxing": "BN, BN at 1.3 Å, BN at 2.6 Å", "on_the_relaxed_bare_face": "each element's outermost atom lies at a depth of 0.0 Å for N and 0.2 Å for B", "hse06_gap_eV": 5.79, "r2scan_rvv10_gap_without_spin_orbit_coupling_eV": 4.96, "spin_orbit_coupling_included": false, "bare_ionisation_energy_eV": 7.95, "bare_electron_affinity_eV": 2.16}, "film": {"formula": "SiO2", "space_group": "P3_221", "lattice_lengths_A": [4.874, 4.874, 5.383], "face": "(10-10)", "cells_in_the_ending": 1, "outer_planes_before_relaxing": "O, SiO at 0.7 Å, SiO at 1.2 Å, O at 1.9 Å", "on_the_relaxed_bare_face": "each element's outermost atom lies at a depth of 0.0 Å for O and 0.7 Å for Si", "note": "The lattice lengths are the unstrained crystal's, and the bare levels the strained film's.", "hse06_gap_eV": 7.86, "r2scan_rvv10_gap_without_spin_orbit_coupling_eV": 6.59, "spin_orbit_coupling_included": false, "bare_ionisation_energy_eV": 10.17, "bare_electron_affinity_eV": 2.3}, "fit": "2 cells of SiO₂(10-10) on 6 of BN(110), with [1-210] along [1-10], in 55.3 Å² and 222 atoms; the film is strained by +4.8% and +0.6% in the plane and −1.1% along its normal", "values": {"valence_offset_eV": -2.16, "conduction_offset_eV": -0.08, "work_of_separation_J_per_m2": 2.05, "shortest_distance_across_A": 1.4, "interface_dipole_eV": 0.06, "alignment": "between types I and II, as the two conduction edges are nearly level"}, "standard_errors": {}, "definitions": {"valence_offset_eV": "The film's valence edge less the substrate's.", "conduction_offset_eV": "The film's conduction edge less the substrate's.", "work_of_separation_J_per_m2": "The energy to part the interface into two relaxed slabs, with the film still strained.", "shortest_distance_across_A": "The shortest distance between an atom of the substrate and one of the film.", "interface_dipole_eV": "How far joining raises the film's levels against the substrate's, from where a common vacuum level puts them."}, "search": ["the learned potential PET-MAD, with D3's dispersion, relaxed 32 placings of 2 pairs of endings, and has a work of separation of 2.08 J/m² for this one", "BN ends, before relaxing and in one cell of its face, in BN, BN at 1.3 Å, BN at 2.6 Å", "SiO₂ ends, before relaxing and in one cell of its face, in O, SiO at 0.7 Å, SiO at 1.2 Å, O at 1.9 Å", "SiO₂ is chiral, and the search may have laid it in either hand"], "other_endings": ["in the same DFT with SiO₂ ending in O, Si at 0.6 Å, O at 1.1 Å, O at 1.7 Å, which ranks 0.15 J/m² behind: valence offset −1.92 eV, conduction offset +0.16 eV, dipole +1.18 eV and work of separation 2.08 J/m², with a bare ionisation energy of 11.05 eV for SiO₂ and O–B nearest across (its joined cell's furthest atom, of O, moved 1.05 Å; less sure, for states deep in a bare slab's gap)"], "bonding": "shortest distance across 1.40 Å (O–B, the film's atom first); contacts within 1.17 times their covalent radii and 0.7 Å of both atoms' shortest: O–B 7.2 per nm² at 1.40–1.69 Å, Si–N 5.4 per nm² at 1.78–1.83 Å, Si–B 1.8 per nm² at 2.18 Å", "structure": {"cell_A": [[5.106, 0.0, 0.0], [0.0, 10.832, 0.0], [0.0, 0.0, 48.0]], "symbols": "B N B N B N B N B N B N B N B N B N B N B N B N B N B N B N B N B N B N B N B N B N B N B N B N B N B N B N B N B N B N B N B N B N B N B N B N B N B N B N B N B N B N B N B N B N B N B N B N B N B N B N B N B N B N B N B N B N B N B N B N B N B N B N B N B N B N O Si O O O Si Si O O O Si O O O Si Si O O O Si O O O Si Si O O O Si O O O Si Si O O O Si O O O Si Si O O O Si O O O Si Si O O O Si O O O Si Si O O O Si O O O Si Si O O O Si O O O Si Si O O O Si O O O Si Si O O", "substrate_atoms": 132, "positions_from_the_learned_potential_A": [[5.11, 3.42, 7.09], [1.28, 2.76, 6.87], [1.28, 1.8, 8.09], [5.11, 0.92, 8.11], [0.0, 10.83, 9.43], [1.28, 2.71, 9.42], [1.28, 1.81, 10.68], [0.0, 0.9, 10.68], [0.0, 3.61, 11.96], [1.28, 2.71, 11.96], [1.28, 1.81, 13.24], [0.0, 0.9, 13.24], [0.0, 0.0, 14.51], [1.28, 2.71, 14.51], [1.28, 1.81, 15.79], [0.0, 0.9, 15.79], [5.1, 10.82, 17.02], [1.28, 2.73, 17.05], [1.29, 1.8, 18.34], [0.0, 0.92, 18.3], [5.04, 10.67, 19.3], [1.31, 2.71, 19.55], [5.11, 7.03, 7.09], [1.28, 6.38, 6.87], [1.28, 5.41, 8.09], [5.11, 4.53, 8.11], [0.0, 3.61, 9.43], [1.28, 6.32, 9.42], [1.28, 5.42, 10.68], [0.0, 4.51, 10.68], [0.0, 7.22, 11.96], [1.28, 6.32, 11.96], [1.28, 5.42, 13.24], [0.0, 4.51, 13.24], [0.0, 3.61, 14.51], [1.28, 6.32, 14.51], [1.28, 5.42, 15.79], [0.0, 4.51, 15.79], [0.0, 3.63, 17.08], [1.28, 6.3, 17.07], [1.26, 5.43, 18.42], [5.11, 4.52, 18.39], [0.07, 3.52, 19.66], [1.27, 6.44, 19.57], [5.11, 10.64, 7.09], [1.28, 9.99, 6.87], [1.28, 9.02, 8.09], [5.11, 8.14, 8.11], [0.0, 7.22, 9.43], [1.28, 9.93, 9.42], [1.28, 9.03, 10.68], [0.0, 8.12, 10.68], [0.0, 10.83, 11.96], [1.28, 9.93, 11.96], [1.28, 9.03, 13.24], [0.0, 8.12, 13.24], [0.0, 7.22, 14.51], [1.28, 9.93, 14.51], [1.28, 9.03, 15.79], [0.0, 8.12, 15.79], [0.0, 7.21, 17.07], [1.27, 9.93, 17.05], [1.25, 9.01, 18.32], [5.09, 8.14, 18.31], [0.05, 7.33, 19.66], [1.23, 9.96, 19.57], [2.55, 3.42, 7.09], [3.83, 2.76, 6.87], [3.83, 1.8, 8.09], [2.55, 0.92, 8.11], [2.55, 10.83, 9.43], [3.83, 2.71, 9.42], [3.83, 1.81, 10.68], [2.55, 0.9, 10.68], [2.55, 3.61, 11.96], [3.83, 2.71, 11.96], [3.83, 1.81, 13.24], [2.55, 0.9, 13.24], [2.55, 0.0, 14.51], [3.83, 2.71, 14.51], [3.83, 1.81, 15.79], [2.55, 0.9, 15.79], [2.55, 0.0, 17.05], [3.83, 2.71, 17.08], [3.82, 1.77, 18.32], [2.54, 0.9, 18.31], [2.55, 10.77, 19.59], [3.85, 2.61, 19.68], [2.55, 7.03, 7.09], [3.83, 6.38, 6.87], [3.83, 5.41, 8.09], [2.55, 4.53, 8.11], [2.55, 3.61, 9.43], [3.83, 6.32, 9.42], [3.83, 5.42, 10.68], [2.55, 4.51, 10.68], [2.55, 7.22, 11.96], [3.83, 6.32, 11.96], [3.83, 5.42, 13.24], [2.55, 4.51, 13.24], [2.55, 3.61, 14.51], [3.83, 6.32, 14.51], [3.83, 5.42, 15.79], [2.55, 4.51, 15.79], [2.56, 3.62, 17.06], [3.83, 6.31, 17.11], [3.85, 5.4, 18.42], [2.58, 4.52, 18.43], [2.56, 3.36, 19.42], [3.81, 6.47, 19.75], [2.55, 10.64, 7.09], [3.83, 9.99, 6.87], [3.83, 9.02, 8.09], [2.55, 8.14, 8.11], [2.55, 7.22, 9.43], [3.83, 9.93, 9.42], [3.83, 9.03, 10.68], [2.55, 8.12, 10.68], [2.55, 10.83, 11.96], [3.83, 9.93, 11.96], [3.83, 9.03, 13.24], [2.55, 8.12, 13.24], [2.55, 7.22, 14.51], [3.83, 9.93, 14.51], [3.83, 9.03, 15.79], [2.55, 8.12, 15.79], [2.55, 7.2, 17.04], [3.83, 9.93, 17.02], [3.82, 9.03, 18.3], [2.55, 8.15, 18.33], [2.51, 7.1, 19.37], [3.82, 9.95, 19.47], [1.49, 6.84, 41.13], [2.0, 7.82, 40.11], [1.36, 9.23, 39.73], [3.23, 7.55, 39.09], [4.69, 10.8, 38.57], [0.94, 9.97, 38.35], [3.51, 0.92, 38.04], [2.13, 0.11, 37.83], [0.72, 8.8, 37.25], [3.95, 7.01, 36.64], [4.89, 8.2, 36.07], [3.95, 9.39, 35.51], [0.75, 7.59, 34.94], [1.96, 10.71, 34.36], [3.42, 10.05, 34.13], [0.87, 0.97, 33.85], [4.52, 0.31, 33.63], [3.31, 8.85, 33.05], [1.41, 7.04, 32.47], [2.36, 8.22, 31.9], [1.4, 9.4, 31.34], [3.31, 7.59, 30.76], [4.52, 10.71, 30.18], [0.87, 10.05, 29.96], [3.42, 0.97, 29.68], [1.96, 0.31, 29.45], [0.75, 8.85, 28.87], [3.96, 7.04, 28.3], [4.91, 8.22, 27.73], [3.96, 9.4, 27.16], [0.75, 7.59, 26.59], [1.96, 10.71, 26.01], [3.42, 10.05, 25.78], [0.89, 0.96, 25.51], [4.53, 0.3, 25.28], [3.22, 9.01, 24.52], [1.41, 7.14, 24.17], [2.22, 8.33, 23.43], [1.29, 9.47, 22.69], [2.99, 7.64, 22.17], [5.0, 0.4, 21.36], [0.57, 9.65, 21.25], [3.76, 1.49, 21.2], [2.49, 0.6, 20.85], [0.1, 8.14, 20.87], [1.49, 1.42, 41.13], [2.0, 2.4, 40.11], [1.36, 3.82, 39.73], [3.23, 2.13, 39.09], [4.69, 5.38, 38.57], [0.94, 4.55, 38.35], [3.51, 6.34, 38.04], [2.13, 5.53, 37.83], [0.72, 3.38, 37.25], [3.95, 1.59, 36.64], [4.89, 2.78, 36.07], [3.95, 3.97, 35.51], [0.75, 2.17, 34.94], [1.96, 5.3, 34.36], [3.42, 4.63, 34.13], [0.87, 6.39, 33.85], [4.52, 5.72, 33.63], [3.31, 3.43, 33.05], [1.41, 1.62, 32.47], [2.36, 2.8, 31.9], [1.4, 3.98, 31.34], [3.31, 2.17, 30.76], [4.52, 5.3, 30.18], [0.87, 4.63, 29.96], [3.42, 6.39, 29.68], [1.96, 5.72, 29.45], [0.75, 3.43, 28.87], [3.96, 1.62, 28.3], [4.91, 2.8, 27.73], [3.96, 3.98, 27.16], [0.75, 2.17, 26.59], [1.96, 5.3, 26.01], [3.42, 4.63, 25.78], [0.88, 6.41, 25.51], [4.54, 5.71, 25.29], [3.28, 3.43, 24.73], [1.52, 1.47, 24.12], [2.33, 2.77, 23.62], [1.12, 3.78, 23.25], [3.4, 2.4, 22.46], [4.95, 5.98, 22.43], [0.91, 4.82, 22.04], [3.61, 6.28, 21.57], [2.46, 5.14, 21.7], [0.03, 4.19, 20.87]], "relaxed_positions_A": [[5.11, 3.42, 7.09], [1.28, 2.76, 6.87], [1.28, 1.8, 8.09], [5.11, 0.92, 8.11], [0.0, 10.83, 9.43], [1.28, 2.71, 9.42], [1.28, 1.81, 10.68], [0.0, 0.9, 10.68], [0.0, 3.61, 11.96], [1.28, 2.71, 11.96], [1.28, 1.81, 13.24], [0.0, 0.9, 13.24], [0.0, 0.0, 14.51], [1.28, 2.71, 14.51], [1.28, 1.81, 15.79], [0.0, 0.9, 15.79], [5.1, 10.82, 17.04], [1.28, 2.72, 17.06], [1.3, 1.79, 18.36], [-0.0, 0.93, 18.33], [5.04, 10.78, 19.47], [1.32, 2.72, 19.56], [5.11, 7.03, 7.09], [1.28, 6.38, 6.87], [1.28, 5.41, 8.09], [5.11, 4.53, 8.11], [0.0, 3.61, 9.43], [1.28, 6.32, 9.42], [1.28, 5.42, 10.68], [0.0, 4.51, 10.68], [0.0, 7.22, 11.96], [1.28, 6.32, 11.96], [1.28, 5.42, 13.24], [0.0, 4.51, 13.24], [0.0, 3.61, 14.51], [1.28, 6.32, 14.51], [1.28, 5.42, 15.79], [0.0, 4.51, 15.79], [0.0, 3.62, 17.08], [1.28, 6.3, 17.06], [1.26, 5.42, 18.41], [5.1, 4.52, 18.39], [0.08, 3.54, 19.65], [1.28, 6.4, 19.58], [5.11, 10.64, 7.09], [1.28, 9.99, 6.87], [1.28, 9.02, 8.09], [5.11, 8.14, 8.11], [0.0, 7.22, 9.43], [1.28, 9.93, 9.42], [1.28, 9.03, 10.68], [0.0, 8.12, 10.68], [0.0, 10.83, 11.96], [1.28, 9.93, 11.96], [1.28, 9.03, 13.24], [0.0, 8.12, 13.24], [0.0, 7.22, 14.51], [1.28, 9.93, 14.51], [1.28, 9.03, 15.79], [0.0, 8.12, 15.79], [0.01, 7.22, 17.08], [1.27, 9.93, 17.06], [1.25, 9.01, 18.34], [5.1, 8.14, 18.33], [0.06, 7.29, 19.64], [1.25, 9.95, 19.58], [2.55, 3.42, 7.09], [3.83, 2.76, 6.87], [3.83, 1.8, 8.09], [2.55, 0.92, 8.11], [2.55, 10.83, 9.43], [3.83, 2.71, 9.42], [3.83, 1.81, 10.68], [2.55, 0.9, 10.68], [2.55, 3.61, 11.96], [3.83, 2.71, 11.96], [3.83, 1.81, 13.24], [2.55, 0.9, 13.24], [2.55, 0.0, 14.51], [3.83, 2.71, 14.51], [3.83, 1.81, 15.79], [2.55, 0.9, 15.79], [2.55, -0.01, 17.06], [3.83, 2.71, 17.08], [3.82, 1.77, 18.33], [2.55, 0.89, 18.33], [2.57, 10.75, 19.63], [3.84, 2.65, 19.67], [2.55, 7.03, 7.09], [3.83, 6.38, 6.87], [3.83, 5.41, 8.09], [2.55, 4.53, 8.11], [2.55, 3.61, 9.43], [3.83, 6.32, 9.42], [3.83, 5.42, 10.68], [2.55, 4.51, 10.68], [2.55, 7.22, 11.96], [3.83, 6.32, 11.96], [3.83, 5.42, 13.24], [2.55, 4.51, 13.24], [2.55, 3.61, 14.51], [3.83, 6.32, 14.51], [3.83, 5.42, 15.79], [2.55, 4.51, 15.79], [2.55, 3.6, 17.05], [3.83, 6.32, 17.1], [3.85, 5.4, 18.41], [2.58, 4.52, 18.41], [2.54, 3.39, 19.4], [3.81, 6.47, 19.75], [2.55, 10.64, 7.09], [3.83, 9.99, 6.87], [3.83, 9.02, 8.09], [2.55, 8.14, 8.11], [2.55, 7.22, 9.43], [3.83, 9.93, 9.42], [3.83, 9.03, 10.68], [2.55, 8.12, 10.68], [2.55, 10.83, 11.96], [3.83, 9.93, 11.96], [3.83, 9.03, 13.24], [2.55, 8.12, 13.24], [2.55, 7.22, 14.51], [3.83, 9.93, 14.51], [3.83, 9.03, 15.79], [2.55, 8.12, 15.79], [2.54, 7.21, 17.04], [3.83, 9.93, 17.03], [3.83, 9.04, 18.34], [2.55, 8.15, 18.33], [2.51, 7.09, 19.36], [3.84, 9.93, 19.52], [1.47, 6.87, 41.1], [1.98, 7.85, 40.08], [1.34, 9.27, 39.7], [3.21, 7.58, 39.06], [4.66, 10.83, 38.54], [0.92, 10.0, 38.32], [3.49, 0.95, 38.01], [2.1, 0.14, 37.81], [0.69, 8.83, 37.22], [3.93, 7.04, 36.61], [4.87, 8.23, 36.05], [3.93, 9.42, 35.49], [0.73, 7.62, 34.91], [1.94, 10.75, 34.33], [3.4, 10.08, 34.1], [0.85, 1.01, 33.83], [4.49, 0.34, 33.6], [3.28, 8.88, 33.02], [1.38, 7.07, 32.44], [2.33, 8.25, 31.88], [1.38, 9.43, 31.31], [3.28, 7.62, 30.73], [4.49, 10.75, 30.15], [0.85, 10.08, 29.93], [3.4, 1.01, 29.65], [1.94, 0.34, 29.43], [0.73, 8.88, 28.84], [3.94, 7.07, 28.27], [4.89, 8.25, 27.7], [3.93, 9.43, 27.14], [0.73, 7.62, 26.56], [1.94, 10.75, 25.98], [3.4, 10.08, 25.75], [0.86, 1.0, 25.48], [4.51, 0.33, 25.26], [3.18, 9.05, 24.49], [1.39, 7.18, 24.15], [2.18, 8.37, 23.39], [1.22, 9.51, 22.67], [2.97, 7.7, 22.14], [5.04, 0.49, 21.07], [0.56, 9.58, 21.18], [3.74, 1.58, 21.14], [2.51, 0.61, 20.88], [0.13, 8.06, 20.88], [1.47, 1.45, 41.1], [1.98, 2.43, 40.08], [1.34, 3.85, 39.7], [3.21, 2.17, 39.06], [4.66, 5.41, 38.54], [0.92, 4.59, 38.32], [3.49, 6.37, 38.01], [2.1, 5.56, 37.81], [0.69, 3.42, 37.22], [3.93, 1.62, 36.61], [4.87, 2.82, 36.05], [3.93, 4.01, 35.49], [0.73, 2.21, 34.91], [1.94, 5.33, 34.33], [3.4, 4.66, 34.1], [0.85, 6.42, 33.83], [4.49, 5.76, 33.6], [3.28, 3.47, 33.02], [1.38, 1.65, 32.44], [2.33, 2.84, 31.88], [1.38, 4.02, 31.31], [3.28, 2.21, 30.73], [4.49, 5.33, 30.15], [0.85, 4.66, 29.93], [3.4, 6.42, 29.65], [1.94, 5.76, 29.43], [0.73, 3.47, 28.84], [3.94, 1.65, 28.27], [4.89, 2.84, 27.7], [3.93, 4.02, 27.14], [0.73, 2.21, 26.56], [1.94, 5.33, 25.98], [3.4, 4.66, 25.75], [0.86, 6.44, 25.47], [4.51, 5.75, 25.27], [3.28, 3.45, 24.72], [1.51, 1.5, 24.1], [2.33, 2.79, 23.6], [1.12, 3.8, 23.24], [3.43, 2.4, 22.46], [4.92, 5.99, 22.45], [0.9, 4.86, 22.04], [3.61, 6.32, 21.56], [2.46, 5.2, 21.74], [0.02, 4.21, 20.87]], "largest_force_eV_per_A": 0.181}, "notes_on_the_results": {"warnings": ["The crystals have begun to react or mix, and the values include that. These atoms have lost at least half of their shortest bonds to their own crystal, and are bonded to the other: 1 O of SiO₂ (from Si to B).", "Alone, the slab of SiO₂ has rearranged, moving an atom of O by 2.1 Å. Its bare levels are that slab's, and the work is measured against it."]}, "run_times": ["structure search with the learned potential PET-MAD and D3 (222 atoms): 843 s on 16 vCPUs (AMD EPYC).", "r²SCAN+rVV10 potentials and edges of a bulk crystal in our DFT code, 2 runs (2 to 9 atoms): 5 to 8 s each on 16 vCPUs (AMD EPYC).", "HSE06 band edges of a bulk crystal in our DFT code, 2 runs (2 to 9 atoms): 6 to 16 s each on 16 vCPUs (AMD EPYC).", "r²SCAN+rVV10 relaxation of a slab in our DFT code, 5 runs (90 to 222 atoms): 103 to 995 s each on 16 vCPUs (AMD EPYC).", "r²SCAN+rVV10 single point of a slab in our DFT code, 5 runs (90 to 222 atoms): 34 to 119 s each on 16 vCPUs (AMD EPYC, Intel Xeon)."]}